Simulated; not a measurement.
{"formula": "Ra2Cu(OH)6", "space_group": "P2_1/c", "property": "effective masses", "method": {"name": "r²SCAN without spin–orbit coupling or phonons, as the bare bands' conductivity masses, averaged over each edge's carriers at 300 K", "program": "The DFT code and BoltzTraP2 26.3.1"}, "notes": ["A carrier's mass is the harmonic mean over directions.", "The distance to the next band is the least at one k-point, among the states within 0.1 eV of the edge.", "A density-of-states mass is that of one band with both spins which would hold as many carriers.", "The moments are held in their order, which a real crystal may have lost at 300 K. Another order, even of nearly the same energy, can halve or double a heavy mass.", "Coordinates of k are in the reciprocal axes of the conventional cell.", "The remaining notes are on the crystal's structure and ground state.", "Nearly all the compounds of Ra from which the hull is built are copies of like elements' compounds, so a missing competing phase is likelier than usual.", "r²SCAN can choose the wrong magnetic order, or give one to a crystal that really has none."], "caution": "Some of these results are doubtful; see the notes after them.", "structure": {"cell": {"a": 6.155, "b": 6.661, "c": 10.231, "beta": 123.9}, "sites": [["Ra", "4e", 0.284, 0.0663, 0.7485], ["Cu", "2a", 0, 0, 0], ["O", "4e", 0.1412, 0.0256, 0.2238], ["O", "4e", 0.1876, 0.7456, 0.0368], ["O", "4e", 0.4588, 0.2568, 0.0599], ["H", "4e", 0.2671, 0.5803, 0.7872], ["H", "4e", 0.2741, 0.7423, 0.9805], ["H", "4e", 0.3623, 0.1406, 0.4812]], "relaxed_in": "r²SCAN", "starting_structure": "a guess, made by putting other elements into another crystal's structure, with its cell estimated from like compounds, by learned potentials and a fit to DFT's volumes"}, "values": {"electron_mass_mₑ": 13, "electron_masses_by_direction_mₑ": {"at 15° from the normal to the ab plane": 8.2, "along b": 12, "at 15° from a": 36}, "electron_density_of_states_mass_mₑ": 9.6, "effective_density_of_conduction_states_at_300_K_per_cm3": 7.5e+20, "conduction_bottom_at": "near k = (0.03, 0.29, 0.01)", "distance_to_the_next_conduction_band_of_its_spin_eV": 0.0, "distance_to_the_conduction_bottom_of_the_other_spin_eV": 1.53, "hole_mass_mₑ": 9.0, "hole_masses_by_direction_mₑ": {"along b": 5.1, "at 4° from c": 10, "at 4° from the normal to the bc plane": 26}, "hole_density_of_states_mass_mₑ": 4.5, "effective_density_of_valence_states_at_300_K_per_cm3": 2.4e+20, "valence_top_at": "Γ", "distance_to_the_next_valence_band_of_its_spin_eV": 0.0, "distance_to_the_valence_top_of_the_other_spin_eV": 0.78}, "ground_state": {"method": "r²SCAN", "program": "dft", "energy_above_hull_meV_per_atom": 0, "magnetic_order": "ferromagnetic", "kind_of_order_is_decided_in_this_method": false}, "notes_on_the_results": {"notes": ["The gap of these bands, 1.82 eV, is well under HSE06's, 4.16, but HSE06 can overstate the gaps of such compounds, so either may be the nearer.", "The remaining notes are on the crystal's structure and ground state.", "The magnetic order is undecided, since the lowest states are too close to rank with confidence.", "The gap depends on the order: in r²SCAN and on the same k-points, another state, with opposed spins and no net moment, has a gap that is 0.09 eV wider.", "Without a U, the gap in r²SCAN of a compound with moments on an open d shell can be several times too narrow."], "on_the_method": {"known_error": "We have no test on magnets or on bands as narrow as its electrons' and holes', whose masses depend strongly on the functional, and whose real carriers often hop as small polarons."}}, "run_times": {"this_property": ["r²SCAN single point with band energies, 6 runs (30 atoms, 120 k-points, spin-polarised): from 64 s (bands at 1 k-point) to 4.2 min (bands at 320 k-points) on 16 vCPUs (Intel Xeon), summing to 15 min.", "BoltzTraP2, band interpolation and Boltzmann transport (30 atoms, 4 bands, 447 irreducible k-points): 4 s on 4 vCPUs (Intel Xeon).", "Together these used 4.1 vCPU-hours."]}}